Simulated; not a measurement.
{"series": "Adsorption of Cl on hydroxylated HfO₂", "what_changes": "its form and face", "about": "These values are gathered from the members' own records, and the series may have further members that aren't given here. A pair of members is compared in the methods that have both. The methods disagree on it if two put it in opposite orders, each by more than any stated margin, and it's otherwise too close to tell if one is within that margin. Signs are counted likewise. A percentage is null where the mean size is within the margin. Agreement between methods doesn't show that they're right.", "quantities": [{"quantity": "adsorption energy, in eV", "methods_and_checks": ["Plane-wave PAW DFT, with one adsorbate in a periodic slab's cell. A learned potential proposed the poses, r²SCAN+rVV10 relaxed the best, and the other functionals took its lowest structure, which they relaxed again on metals and left as it was elsewhere, so another form may be lower in them. Each value is for the lowest structure found in which the adsorbate stays whole, counted from the clean slab and the free adsorbate, and is negative for binding. A member that reacted in every start, or in effect in its lowest structure, is missing. Reactions weren't searched for and no barrier was calculated, so a member with no remark on a lower product may be only metastable too. Members can also differ in their cell, as each one's coverage shows, and unlike surfaces in their slab's thickness and in how fully they're ended."], "members": [{"member": "hydroxylated monoclinic HfO₂(-111), with 2.3 terminal OH and 2.3 bridging OH per nm²", "note": "0.8 per nm²; Cl bonded to the surface's Hf at 2.54 Å, hydrogen-bonded; its class is unchecked against measurements", "r²SCAN+rVV10": -1.39, "rev-vdW-DF2": -1.3, "RPBE-D3": -1.09, "HSE06-D3": -1.21, "ωB97M-V": -0.91}, {"member": "hydroxylated monoclinic HfO₂(001), with 7.6 bridging OH per nm²", "note": "0.9 per nm²; Cl bonded to the surface's Hf at 2.60 Å, hydrogen-bonded; its class is unchecked against measurements", "r²SCAN+rVV10": -1.4, "rev-vdW-DF2": -1.36, "RPBE-D3": -1.13, "HSE06-D3": -1.23, "ωB97M-V": -1.0}, {"member": "amorphous HfO₂ with 6.7 OH per nm²", "note": "0.8 per nm²; Cl bonded to the surface's Hf at 2.54 Å, reaching below the outermost atoms; its class is unchecked against measurements", "r²SCAN+rVV10": -1.58, "rev-vdW-DF2": -1.48, "RPBE-D3": -1.36, "HSE06-D3": -1.41, "ωB97M-V": -1.15}], "agreement": {"margin": 0.05, "all methods": {"on_each_member's_sign": {"agree": 3, "disagree": 0}, "on_each_pair's_order": {"agree": 2, "disagree": 0, "too_close_to_tell": 1}}, "rev-vdW-DF2 against r²SCAN+rVV10": {"on_each_member's_sign": {"agree": 3, "disagree": 0}, "on_each_pair's_order": {"agree": 2, "disagree": 0, "too_close_to_tell": 1}, "mean_difference": 0.0767, "mean_absolute_difference_as_percent_of_the_mean_size": 5.3, "mean_absolute_difference_in_changes_between_members_as_percent_of_their_mean_size": 31.6}, "RPBE-D3 against r²SCAN+rVV10": {"on_each_member's_sign": {"agree": 3, "disagree": 0}, "on_each_pair's_order": {"agree": 2, "disagree": 0, "too_close_to_tell": 1}, "mean_difference": 0.263, "mean_absolute_difference_as_percent_of_the_mean_size": 18.1, "mean_absolute_difference_in_changes_between_members_as_percent_of_their_mean_size": 42.1}, "HSE06-D3 against r²SCAN+rVV10": {"on_each_member's_sign": {"agree": 3, "disagree": 0}, "on_each_pair's_order": {"agree": 2, "disagree": 0, "too_close_to_tell": 1}, "mean_difference": 0.173, "mean_absolute_difference_as_percent_of_the_mean_size": 11.9, "mean_absolute_difference_in_changes_between_members_as_percent_of_their_mean_size": 5.3}, "ωB97M-V against r²SCAN+rVV10": {"on_each_member's_sign": {"agree": 3, "disagree": 0}, "on_each_pair's_order": {"agree": 2, "disagree": 0, "too_close_to_tell": 1}, "mean_difference": 0.437, "mean_absolute_difference_as_percent_of_the_mean_size": 30.0, "mean_absolute_difference_in_changes_between_members_as_percent_of_their_mean_size": 42.1}}}]}